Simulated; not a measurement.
{"property": "cleavage with guests", "host": "AlN", "host_structure": "wurtzite", "plane": "(1 0 -1 0)", "guest": "Mn on Al sites", "coverage": "1.62 per nm², which is 1 in 4 of the plane's own cells", "series": ["The cleavage of wurtzite AlN on (1 0 -1 0), with guests on Al sites, 1 in 4 cells", "The cleavage of wurtzite AlN on (1 0 -1 0), with Mn on Al sites"], "definition": "The guests lie in an ordered sheet at the cut. The work of separation is the energy to part the crystal at a cut, per unit area, and so is the sum of the two new faces' energies. The rigid one moves the two sides apart with no atom relaxed, and the traction is its slope with the opening. The relaxed work's change for each guest is the guest's energy on the new face less that in the crystal, which is the segregation energy in Rice and Wang's theory of embrittlement. A negative one weakens the crystal. The number of guests is fixed, as in a fast fracture, and every cell is neutral. The relaxed work takes them from their lowest form in the crystal to their lowest on a face, and the rigid one parts the crystal as it has relaxed around them. The rigid values are those of one cut. The cut one layer further along, or one that leaves the guests on the other half, can be weaker. Other defects of the same atoms in the crystal, such as an interstitial guest beside a vacancy, weren't searched, and may be lower. The z axis is the plane's normal, so a slab's upper face is (1 0 -1 0).", "method": "r²SCAN in VASP 6.6.1 (a patched build), on 64 sites that are 10.8 Å thick, in a cell of 7.96 × 7.96 Å at 77°, with about 12.5 Å of vacuum once they're apart. The learned potential PET-MAD ranked the plane's cuts, of which r²SCAN's lowest was taken, and searched the clean faces for a reconstruction in this cell. It then relaxed the guest from the faces' outermost Al sites, and from each sort of Al site in the crystal, in 87 relaxations. r²SCAN relaxed the lowest forms, and every value and structure here is DFT's. In the crystal the plane's lattice and the cell's lean were held, and its height relaxed on the coarser mesh, so the traction at no opening isn't quite zero. The guest started from 10.5 and 3.5 μB, which VASP spreads over all its valence electrons, so that its d shell gets under half. Proposed forms in which a layer peels off were left out, since in a metastable crystal they begin another phase. So were clean faces on which the search's heat or hard shakes had put an atom on another element's site, or sunk one metal below another, which takes diffusion. The slab's middle, with 16 of its atoms, was held as in the crystal. The rest was relaxed on 8 k-points, and the energy is on 25 k-points, with Gaussian smearing of 0.1 eV and, where its faces differ, a dipole correction. A relaxation had that only if the slab has a gap and its two vacuum levels differ by over 1 eV. The closed cell has the same points in the plane, and its cut was opened by lengthening its third vector, with fewer points along that as it opens. All values are from plane waves to 600 eV and the PAW datasets Al, N_GW_new and Mn_sv_GW. Stresses were corrected for the basis's Pulay stress. Moments, parallel on each face, were tried on the atoms that lose bonds, in the rigid cut and in any low slab with a gap under 0.6 eV. A magnetic state is given if it's over 4 meV lower, so where moments are just setting in, a traction can be too high by a few per cent of the peak. PBEsol and r²SCAN+rVV10 repeated the key energies, and the traction at r²SCAN's peak, as single points on its structures, strained to their own lattices, but for r²SCAN+rVV10, which is on r²SCAN's. HSE06 repeated the relaxed work on the unstrained structures and 4 k-points, with r²SCAN's change to the finer mesh added. The other functionals had the starting moments of r²SCAN's magnetic states, and tried no others. Bader's charges are from critic2. Neighbours are listed out to 2.30 Å, or to 1.22 times the nearest one's distance if that is more, and gaps are those on the k-mesh. There is no spin–orbit coupling, zero-point motion or temperature.", "known_errors": "Values of this sort haven't been checked against measurements. In a few tests, a finer k-mesh, a thicker slab or single points in a second code, our DFT code, moved a guest's change in the relaxed work by about 0.01 eV, or under 1% of its cell's work. A harder search of 9 random cases moved none by over 0.01 eV. Those forms are included, but a face, or a guest on a site, may have a lower one too. The changes in the rigid work and the traction depend far more on the guest's form, and on how it lies to the cut: with N in AlN, two equally low forms give the first as 0.0 and −1.0 eV. ", "doubts": ["Some of these results are doubtful; see the notes after them."], "change_in_the_relaxed_work_eV_per_guest": {"r2SCAN": -1.36, "PBEsol": -1.42, "r2SCAN+rVV10": -1.36, "HSE06": -1.37}, "agreement_on_that_change": "The methods agree on the sign. They span 0.06 eV, or 4% of their mean size.", "change_in_the_relaxed_work_percent": {"r2SCAN": -7.3, "PBEsol": -7.8, "r2SCAN+rVV10": -6.7, "HSE06": -7.6}, "change_in_the_rigid_work_eV_per_guest": {"r2SCAN": -1.58, "PBEsol": -1.39, "r2SCAN+rVV10": -1.55}, "change_in_the_peak_traction_percent": {"r2SCAN": -6.4, "PBEsol": -5.7, "r2SCAN+rVV10": -6.2}, "agreement_on_the_traction's_change": "The methods agree on the sign. They span 0.7 percentage points, or 11% of their mean size.", "relaxed_work_of_separation_J_per_m2": {"with_guests": {"r2SCAN": 4.49, "PBEsol": 4.32, "r2SCAN+rVV10": 4.89, "HSE06": 4.32}, "clean": {"r2SCAN": 4.84, "PBEsol": 4.69, "r2SCAN+rVV10": 5.24, "HSE06": 4.67}}, "peak_traction_GPa": {"with_guests": {"r2SCAN": 41.7, "PBEsol": 39.7, "r2SCAN+rVV10": 42.5}, "clean": {"r2SCAN": 44.5, "PBEsol": 42.1, "r2SCAN+rVV10": 45.3}}, "cut": {"bonds_broken_in_the_cell": "8 Al–N of 1.89 Å", "outermost_atoms": "4 Al + 4 N on both faces", "gap_between_its_atomic_planes_ang": 1.79}, "perfect_crystal_r2SCAN": {"space_group": "P6_3mc (186)", "conventional_cell_to_which_the_indices_refer": {"a_ang": 3.105, "c_ang": 4.975, "gamma": 120.0}, "gap_eV": 4.93, "atoms": [{"element": "Al", "neighbours_ang": "3 N at 1.887, 1 N at 1.899", "bader_charge_e": 2.41}, {"element": "N", "neighbours_ang": "3 Al at 1.887, 1 Al at 1.899", "bader_charge_e": -2.41}]}, "guest_in_the_crystal_r2SCAN": {"distance_from_the_cut's_middle_ang": 0.9, "neighbours_ang": "1 N at 1.918, 3 N at 1.987", "bader_charge_e": 1.49, "moment_muB": 3.49, "expansion_along_the_normal_ang": 0.04, "gap_eV": 0.62, "starts_on_the_coarser_mesh": [{"start": "one of the search's, from 10.5 μB on the guest", "ended": "as the one given"}, {"start": "one of the search's, from 3.5 μB on the guest", "energy_eV": 0.0}, {"start": "a shake of the best", "energy_eV": 0.0}], "structure": {"cell_ang": [[6.21, -4.975, 0.0], [6.21, 4.975, 0.0], [0.0, 0.0, 10.795]], "atoms_ang": ["Al 0.000 0.018 0.922", "N 0.000 -1.885 0.893", "Al 1.552 -2.473 1.801", "N 1.554 -4.371 1.803", "Al 1.554 0.011 3.603", "N 1.547 -1.888 3.594", "Al 3.096 -2.477 4.497", "N 3.103 -4.375 4.498", "Al 3.108 0.009 6.291", "N 3.093 -1.887 6.282", "Al 4.647 -2.478 7.175", "N 4.655 -4.378 7.191", "Al 4.645 0.006 8.984", "N 4.567 -1.880 8.938", "N 6.210 -4.375 9.900", "Al 3.107 0.011 0.901", "N 3.103 -1.887 0.901", "Al 4.645 -2.481 1.819", "N 4.653 -4.380 1.807", "Al 4.656 0.009 3.600", "N 4.647 -1.889 3.611", "Al 6.210 -2.473 4.496", "N 6.210 -4.374 4.499", "Al 6.210 0.013 6.295", "N 6.210 -1.887 6.292", "Al 7.772 -2.478 7.175", "N 7.765 -4.378 7.191", "Al 7.774 0.006 8.984", "N 7.852 -1.880 8.938", "Al 9.332 -2.475 9.899", "N 9.318 -4.373 9.901", "Al 6.210 0.006 0.918", "N 6.210 -1.883 1.005", "Al 7.775 -2.481 1.819", "N 7.767 -4.380 1.807", "Al 7.763 0.009 3.600", "N 7.772 -1.889 3.611", "Al 9.324 -2.477 4.497", "N 9.316 -4.375 4.498", "Al 9.312 0.009 6.291", "N 9.326 -1.887 6.282", "Al 10.870 -2.469 7.196", "N 10.867 -4.369 7.195", "Al 10.851 0.018 8.984", "N 10.887 -1.883 8.999", "Al 12.419 -2.492 9.898", "N 12.419 -4.412 9.899", "Al 9.313 0.011 0.901", "N 9.316 -1.887 0.901", "Al 10.868 -2.473 1.801", "N 10.865 -4.371 1.803", "Al 10.866 0.011 3.603", "N 10.872 -1.888 3.594", "Al 12.419 -2.477 4.498", "N 12.419 -4.377 4.498", "Al 12.419 0.010 6.294", "N 12.419 -1.887 6.292", "Al 13.969 -2.469 7.196", "N 13.971 -4.369 7.195", "Al 13.988 0.018 8.984", "N 13.952 -1.883 8.999", "Al 15.507 -2.475 9.899", "N 15.521 -4.373 9.901", "Mn 6.210 -2.456 9.900"]}}, "guest_on_a_face_r2SCAN": {"face": "upper", "height_over_the_host's_outermost_atom_ang": 0.03, "neighbours_ang": "1 N at 1.806, 2 N at 1.946", "bader_charge_e": 1.4, "moment_muB": 3.52, "slab_gap_eV": 1.33, "ionisation_energy_of_the_highest_filled_level_which_may_be_a_surface_state_eV": {"upper_face": 4.83, "lower_face": 5.19}, "moment_muB_per_cell": 4.0, "starts_on_the_coarser_mesh": [{"start": "one of the search's, from 10.5 μB on the guest", "ended": "as the one given"}, {"start": "one of the search's, from 3.5 μB on the guest", "energy_eV": 0.0}, {"start": "one of the search's, from 10.5 μB on the guest", "energy_eV": 1.38, "face": "upper", "height_over_the_host's_outermost_atom_ang": -0.74, "neighbours_ang": "2 N at 1.867, 1 N at 2.002, 1 N at 2.083", "moment_muB": 3.43}, {"start": "a shake of the best", "energy_eV": 0.0}], "structure": {"cell_ang": [[6.21, -4.975, 0.0], [6.21, 4.975, 0.0], [0.0, 0.0, 21.5]], "atoms_ang": ["Al 0.000 0.867 6.570", "N 0.000 -2.381 6.311", "Al 1.552 -1.789 7.029", "N 1.552 -4.873 7.105", "Al 1.552 -0.028 9.019", "N 1.551 -1.898 8.986", "Al 3.104 -2.476 9.835", "N 3.104 -4.375 9.835", "Al 3.104 0.011 11.628", "N 3.104 -1.887 11.628", "Al 4.661 -2.499 12.495", "N 4.656 -4.389 12.503", "Al 4.628 0.003 14.360", "N 4.566 -1.877 14.287", "N 6.209 -4.204 15.108", "Al 3.104 0.867 6.570", "N 3.104 -2.381 6.312", "Al 4.657 -1.789 7.029", "N 4.657 -4.873 7.105", "Al 4.657 -0.028 9.019", "N 4.657 -1.898 8.986", "Al 6.209 -2.476 9.835", "N 6.209 -4.375 9.835", "Al 6.209 0.011 11.628", "N 6.209 -1.887 11.628", "Al 7.757 -2.499 12.495", "N 7.762 -4.389 12.503", "Al 7.791 0.003 14.360", "N 7.852 -1.877 14.287", "Al 9.356 -2.608 14.964", "N 9.321 -4.358 15.162", "Al 6.209 0.867 6.570", "N 6.209 -2.380 6.312", "Al 7.762 -1.789 7.029", "N 7.762 -4.873 7.105", "Al 7.762 -0.028 9.019", "N 7.762 -1.898 8.986", "Al 9.314 -2.476 9.835", "N 9.314 -4.375 9.835", "Al 9.314 0.011 11.628", "N 9.314 -1.887 11.628", "Al 10.867 -2.478 12.484", "N 10.865 -4.370 12.506", "Al 10.864 0.078 14.373", "N 10.912 -1.848 14.351", "Al 12.419 -2.690 14.949", "N 12.419 -4.454 15.139", "Al 9.314 0.867 6.570", "N 9.314 -2.381 6.312", "Al 10.867 -1.789 7.029", "N 10.867 -4.873 7.105", "Al 10.866 -0.028 9.019", "N 10.867 -1.898 8.986", "Al 12.419 -2.476 9.835", "N 12.419 -4.375 9.835", "Al 12.419 0.011 11.628", "N 12.419 -1.887 11.628", "Al 13.971 -2.478 12.484", "N 13.973 -4.370 12.506", "Al 13.974 0.078 14.373", "N 13.926 -1.848 14.351", "Al 15.482 -2.608 14.964", "N 15.517 -4.358 15.162", "Mn 6.209 -2.400 15.190"]}}, "clean_slab_r2SCAN": {"slab_gap_eV": 3.51, "ionisation_energy_of_the_highest_filled_level_which_may_be_a_surface_state_eV": 5.92, "largest_move_from_the_crystal's_sites_ang": 0.91}, "rigid_opening_with_guests_r2SCAN": {"columns": ["opening_ang", "energy_J_per_m2", "traction_GPa", "gap_eV", "largest_moment_muB"], "rows": ["0 | 0.0 | 0.02 | 0.62 | 3.49", "0.25 | 0.542 | 35.7 | 0.69 | 3.57", "0.45 | 1.335 | 41.7 | 0.74 | 3.61", "0.65 | 2.155 | 39.5 | 0.78 | 3.63", "0.9 | 3.06 | 32.6 | 0.81 | 3.65", "1.4 | 4.315 | 18.2 | 0.84 | 3.67", "2.2 | 5.189 | 5.84 | 0.82 | 3.68", "apart | 5.595 | – | 0.81 | 3.67"]}, "rigid_opening_clean_r2SCAN": {"columns": ["opening_ang", "energy_J_per_m2", "traction_GPa", "gap_eV"], "rows": ["0 | 0.0 | 0.0 | 4.93", "0.25 | 0.578 | 38.1 | 4.64", "0.45 | 1.426 | 44.5 | 4.35", "0.65 | 2.302 | 42.3 | 4.01", "0.9 | 3.273 | 35.0 | 3.47", "1.4 | 4.626 | 19.7 | 2.49", "2.2 | 5.569 | 6.28 | 1.83", "apart | 6.005 | – | 1.73"]}, "notes_on_the_results": {"doubts": ["The clean slab's relaxation reaches its held middle, whose bonds changed by up to 1.4% and whose forces reach 0.5 eV/Å. So a thicker slab may give a lower work."]}, "run_times": ["r²SCAN relaxation of the crystal, in VASP (4 atoms): 196 s on 16 vCPUs (AMD EPYC).", "a search of cuts and their faces on the learned potential PET-MAD (16 atoms): 125 s on 16 vCPUs (AMD EPYC).", "r²SCAN relaxation of a slab, in VASP, 2 runs (16 atoms): 266 to 466 s each on 16 vCPUs (AMD EPYC).", "r²SCAN relaxation of a slab, from a shake, in VASP (16 atoms): 495 s on 16 vCPUs (AMD EPYC).", "a search of faces in a wider cell on the learned potential PET-MAD (64 atoms): 728 s on 16 vCPUs (AMD EPYC).", "r²SCAN relaxation of a slab, in VASP, 4 runs (64 atoms): 514 to 4,214 s each on 32 vCPUs (AMD EPYC, Intel Xeon).", "r²SCAN relaxation of a slab, from a shake, in VASP, 2 runs (64 atoms): 3,745 to 3,951 s each on 32 vCPUs (AMD EPYC).", "a search of a guest's sites on the learned potential PET-MAD (64 atoms): 447 s on 16 vCPUs (AMD EPYC).", "r²SCAN single point of the closed cell, in VASP, 5 runs (64 atoms): 88 to 1,767 s each on 32 vCPUs (AMD EPYC, Intel Xeon).", "r²SCAN single point of a slab, in VASP, 6 runs (64 atoms): 296 to 4,674 s each on 32 vCPUs (AMD EPYC).", "r²SCAN single point of a partly opened cut, in VASP, 12 runs (64 atoms): 334 to 4,140 s each on 32 vCPUs (AMD EPYC, Intel Xeon).", "PBEsol relaxation of the crystal, in VASP (4 atoms): 38 s on 16 vCPUs (AMD EPYC).", "PBEsol single point of the closed cell, in VASP, 2 runs (64 atoms): 258 to 769 s each on 32 vCPUs (AMD EPYC).", "PBEsol single point of a slab, in VASP, 4 runs (64 atoms): 474 to 1,983 s each on 32 vCPUs (AMD EPYC).", "PBEsol single point of a partly opened cut, in VASP, 2 runs (64 atoms): 343 to 1,232 s each on 32 vCPUs (Intel Xeon).", "r²SCAN+rVV10 single point of the closed cell, in VASP, 2 runs (64 atoms): 637 to 1,373 s each on 32 vCPUs (AMD EPYC, Intel Xeon).", "r²SCAN+rVV10 single point of a slab, in VASP, 4 runs (64 atoms): 865 to 2,965 s each on 32 vCPUs (AMD EPYC, Intel Xeon).", "r²SCAN+rVV10 single point of a partly opened cut, in VASP, 2 runs (64 atoms): 528 to 1,644 s each on 32 vCPUs (AMD EPYC, Intel Xeon).", "HSE06 single point of the closed cell, in VASP, 2 runs (64 atoms): 988 to 5,376 s each on 32 vCPUs (AMD EPYC, Intel Xeon).", "HSE06 single point of a slab, in VASP, 2 runs (64 atoms): 2,573 to 9,707 s each on 32 vCPUs (AMD EPYC).", "r²SCAN trial of moments, in VASP, 5 runs (64 atoms): 914 to 1,742 s each on 32 vCPUs (AMD EPYC).", "r²SCAN relaxation of the crystal with its guest, in VASP, 2 runs (64 atoms): 1,430 to 2,496 s each on 32 vCPUs (AMD EPYC, Intel Xeon).", "r²SCAN relaxation of the crystal with its guest, from a shake, in VASP (64 atoms): 3,020 s on 32 vCPUs (Intel Xeon)."]}